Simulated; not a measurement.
{"material": "Pm-3m ScF₃(110) on Cmcm InI(001)", "family": "junctions of semiconductors and insulators", "design": {"substrate": "InI", "film": "ScF3", "fit": 1}, "method": "One abrupt interface between two stoichiometric slabs in vacuum, at 0 K, with the film strained to the substrate. Indices are on the axes of each space group's standard setting. Each crystal was relaxed beforehand in r²SCAN+rVV10 in VASP. The learned potential PET-MAD ranked its faces and endings, and with D3 chose the arrangement, and but for magnetic metals and some other magnets set the film's thinning and inner displacements and each slab's far face, which DFT holds as they are. r²SCAN+rVV10 in our DFT code (PAW, 480 eV, dipole correction) relaxed up to 6 Å on each side of the interface, and the same atoms of each slab alone, for up to three pairs of endings. The values are those of the pair with the highest work of separation less the cost of its two cuts, which is the potential's less what the bare slabs gain in DFT. Band edges are those of the unstrained bulk crystals in HSE06, plus any spin–orbit shift from r²SCAN in VASP, lined up by the atoms' potentials in each slab's middle, and followed to the interface along any field there.", "check_against_measurements": {"summary": "The valence offsets were compared with published measurements on 103 pairs, whatever face was measured, and the conduction offsets on 40, many of them derived from measured gaps. They were 0.91 and 0.93 eV off (root mean square). Half of the valence offsets were within 0.38 eV, but 19 missed by over 1 eV, and the worst by 3.9 eV. Sorted afterwards, those with a face that is said to be made neutral by a partly filled plane, or with a warning of a field, did no better than predicting no change, and those with a gap of over 6 eV were about 1.2 eV off. The work and the dipole are unchecked. About a fifth of the library was added after this comparison: most of its magnets, ordered alloys and semimetals, every crystal of over 24 atoms, and those with Pr, Nd or a noble gas.", "properties": {"valence offset": {"bar": "missed, with a mean error in a change of 0.92 eV, against a bar of 0.35 and 1.76 for predicting no change", "least_change_taken_as_resolved": "0.95 eV"}, "conduction offset": {"bar": "missed, with a mean error in a change of 0.70 eV, against a bar of 0.35 and 1.42 for predicting no change", "least_change_taken_as_resolved": "0.95 eV"}}}, "known_limit": "Our DFT code often warns that a k-mesh, which is shifted off Γ, lacks the crystal's symmetry. For 107 bulk crystals with that warning, the HSE06 gaps were within 0.1 eV of VASP's. Its effect on the slabs is untested.", "warnings": ["Nothing tests how far the two crystals would react in time, or whether this interface could be grown. Other faces, endings or oxygen contents can give very different values."], "caution": "Some of these results are doubtful; see the notes after them.", "substrate": {"formula": "InI", "space_group": "Cmcm", "lattice_lengths_A": [4.852, 12.628, 4.711], "face": "(001)", "cells_in_the_ending": 1, "outer_planes_before_relaxing": "InI, InI at 2.4 Å", "on_the_relaxed_bare_face": "each element's outermost atom lies at a depth of 0.0 Å for I and 0.1 Å for In", "hse06_gap_eV": 1.42, "r2scan_rvv10_gap_without_spin_orbit_coupling_eV": 1.26, "spin_orbit_coupling_included": true, "bare_ionisation_energy_eV": 4.97, "bare_electron_affinity_eV": 3.56}, "film": {"formula": "ScF3", "space_group": "Pm-3m", "lattice_lengths_A": [4.032, 4.032, 4.032], "face": "(110)", "cells_in_the_ending": 1, "outer_planes_before_relaxing": "F, ScF at 1.4 Å, F₂ at 2.9 Å (the cut goes through a plane of F₂, and leaves it partly filled, with F)", "on_the_relaxed_bare_face": "each element's outermost atom lies at a depth of 0.0 Å for F and 1.8 Å for Sc", "note": "The lattice lengths are the unstrained crystal's, and the bare levels the strained film's.", "hse06_gap_eV": 8.79, "r2scan_rvv10_gap_without_spin_orbit_coupling_eV": 6.98, "spin_orbit_coupling_included": false, "bare_ionisation_energy_eV": 12.93, "bare_electron_affinity_eV": 4.14}, "fit": "4 cells of ScF₃(110) on 3 of InI(001), with [1-1-1] along [1-10], in 91.9 Å² and 172 atoms; the film is strained by +4.2% and −4.1% in the plane and −0.6% along its normal", "values": {"valence_offset_eV": -6.26, "conduction_offset_eV": 1.11, "work_of_separation_J_per_m2": 0.41, "shortest_distance_across_A": 2.35, "interface_dipole_eV": 1.69, "alignment": "straddling (type I), with the lower conduction edge in InI and the higher valence edge in InI"}, "standard_errors": {}, "definitions": {"valence_offset_eV": "The film's valence edge less the substrate's.", "conduction_offset_eV": "The film's conduction edge less the substrate's.", "work_of_separation_J_per_m2": "The energy to part the interface into two relaxed slabs, with the film still strained.", "shortest_distance_across_A": "The shortest distance between an atom of the substrate and one of the film.", "interface_dipole_eV": "How far joining raises the film's levels against the substrate's, from where a common vacuum level puts them."}, "search": ["the learned potential PET-MAD, with D3's dispersion, relaxed 32 placings, and has a work of separation of 0.46 J/m² for this one", "InI ends, before relaxing and in one cell of its face, in InI, InI at 2.4 Å", "ScF₃ ends, before relaxing and in one cell of its face, in F, ScF at 1.4 Å, F₂ at 2.9 Å (the cut goes through a plane of F₂, and leaves it partly filled, with F)"], "other_endings": [], "bonding": "shortest distance across 2.35 Å (F–In, the film's atom first); contacts within 1.17 times their covalent radii and 0.7 Å of both atoms' shortest: Sc–I 3.3 per nm² at 2.99–3.25 Å", "structure": {"cell_A": [[-2.426, 6.314, 0.0], [-12.13, -6.314, 0.0], [0.0, 0.0, 57.6]], "symbols": "In I In I In I In I In I In I In I In I In I In I In I In I In I In I In I In I In I In I In I In I In I In I In I In I In I In I In I In I In I In I F Sc F F F Sc F F F Sc F F F Sc F F F Sc F F F Sc F F F Sc F F F Sc F F F Sc F F F Sc F F F Sc F F F Sc F F F Sc F F F Sc F F F Sc F F F Sc F F F Sc F F F Sc F F F Sc F F F Sc F F F Sc F F F Sc F F F Sc F F F Sc F F F Sc F F F Sc F F F Sc F F F Sc F F", "substrate_atoms": 60, "positions_from_the_learned_potential_A": [[-4.86, -1.51, 7.16], [-7.28, 1.63, 7.05], [-4.84, 1.18, 9.31], [-4.86, 4.38, 9.4], [-4.85, -1.26, 11.8], [-7.28, 1.85, 11.8], [-4.85, 1.26, 14.15], [-4.85, 4.47, 14.15], [-4.85, -1.26, 16.51], [-7.28, 1.85, 16.51], [-4.85, 1.26, 18.86], [-4.85, 4.47, 18.86], [-4.85, -1.26, 21.22], [-7.28, 1.85, 21.22], [-4.85, 1.26, 23.57], [-4.85, 4.47, 23.57], [-4.99, -1.16, 26.1], [-7.2, 1.81, 25.83], [-4.74, 1.25, 28.59], [-5.57, 4.13, 29.83], [-2.43, 4.8, 7.16], [-2.43, 1.63, 7.05], [-12.12, -5.14, 9.31], [-12.13, -1.93, 9.4], [-2.43, 5.06, 11.8], [-2.43, 1.85, 11.8], [-12.13, -5.06, 14.15], [-12.13, -1.85, 14.15], [-2.43, 5.06, 16.51], [-2.43, 1.85, 16.51], [-12.13, -5.06, 18.86], [-12.13, -1.85, 18.86], [-2.43, 5.06, 21.22], [-2.43, 1.85, 21.22], [-12.13, -5.06, 23.57], [-12.13, -1.85, 23.57], [-2.47, 4.94, 25.83], [-2.4, 1.76, 25.7], [-12.82, -4.26, 28.99], [-10.99, -1.74, 30.27], [-9.71, -1.51, 7.16], [-9.71, -4.69, 7.05], [-9.69, 1.18, 9.31], [-7.28, -1.93, 9.4], [-9.7, -1.26, 11.8], [-9.7, -4.47, 11.8], [-9.7, 1.26, 14.15], [-7.28, -1.85, 14.15], [-9.7, -1.26, 16.51], [-9.7, -4.47, 16.51], [-9.7, 1.26, 18.86], [-7.28, -1.85, 18.86], [-9.7, -1.26, 21.22], [-9.7, -4.47, 21.22], [-9.7, 1.26, 23.57], [-7.28, -1.85, 23.57], [-9.5, -1.29, 25.98], [-9.9, -4.52, 26.0], [-9.77, 1.08, 28.38], [-7.26, -1.94, 28.03], [-13.45, -0.16, 50.55], [-13.44, -0.17, 48.72], [-9.78, -4.92, 48.54], [-9.88, -2.44, 47.49], [-12.14, -1.06, 47.49], [-11.01, -1.75, 45.99], [-9.79, -0.17, 45.94], [-12.22, -0.96, 44.59], [-9.8, -2.54, 44.59], [-13.44, -0.17, 43.18], [-9.8, -4.91, 43.18], [-9.8, -2.54, 41.76], [-12.22, -0.96, 41.76], [-11.01, -1.75, 40.35], [-9.8, -0.17, 40.35], [-12.22, -0.96, 38.93], [-9.8, -2.54, 38.93], [-13.44, -0.17, 37.51], [-9.8, -4.91, 37.51], [-9.8, -2.54, 36.1], [-12.22, -0.96, 36.1], [-11.01, -1.75, 34.74], [-9.89, -0.08, 34.68], [-12.3, -1.06, 33.34], [-9.71, -2.4, 33.34], [-13.41, -0.21, 31.93], [-9.87, -4.87, 32.19], [-11.57, -5.79, 30.22], [-8.6, -3.32, 50.55], [-8.58, -3.33, 48.72], [-7.36, -1.76, 48.54], [-7.45, 0.72, 47.49], [-9.71, 2.1, 47.49], [-8.58, 1.41, 45.99], [-7.36, 2.98, 45.94], [-9.8, 2.2, 44.59], [-7.37, 0.62, 44.59], [-8.58, -3.33, 43.18], [-7.37, -1.75, 43.18], [-7.37, 0.62, 41.76], [-9.8, 2.2, 41.76], [-8.58, 1.41, 40.35], [-7.37, 2.99, 40.35], [-9.8, 2.2, 38.93], [-7.37, 0.62, 38.93], [-8.58, -3.33, 37.51], [-7.37, -1.75, 37.51], [-7.37, 0.62, 36.1], [-9.8, 2.2, 36.1], [-8.61, 1.43, 34.74], [-7.28, 2.92, 34.67], [-9.72, 2.32, 33.25], [-7.55, 0.57, 33.2], [-8.62, -3.32, 31.94], [-7.41, -1.72, 31.66], [-10.41, 2.08, 30.36], [-6.18, -0.16, 50.55], [-6.16, -0.17, 48.72], [-4.93, 1.4, 48.54], [-5.03, 3.87, 47.49], [-4.86, -1.06, 47.49], [-3.73, -1.75, 45.99], [-2.51, -0.17, 45.94], [-4.94, -0.96, 44.59], [-4.94, 3.78, 44.59], [-6.16, -0.17, 43.18], [-4.94, 1.41, 43.18], [-4.94, 3.78, 41.76], [-4.94, -0.96, 41.76], [-3.73, -1.75, 40.35], [-2.52, -0.17, 40.35], [-4.94, -0.96, 38.93], [-4.94, 3.78, 38.93], [-6.16, -0.17, 37.51], [-4.94, 1.41, 37.51], [-4.94, 3.78, 36.1], [-4.94, -0.96, 36.1], [-3.71, -1.76, 34.71], [-2.64, -0.08, 34.66], [-4.93, -1.17, 33.16], [-4.83, 3.93, 33.29], [-6.18, -0.16, 32.03], [-4.95, 1.4, 32.32], [-6.26, 0.43, 30.21], [-3.75, 3.0, 50.55], [-3.73, 2.99, 48.72], [-2.5, 4.55, 48.54], [-12.31, -5.6, 47.49], [-2.43, 2.1, 47.49], [-1.31, 1.41, 45.99], [-12.22, -3.33, 45.94], [-2.52, 2.2, 44.59], [-12.22, -5.69, 44.59], [-3.73, 2.99, 43.18], [-2.52, 4.57, 43.18], [-12.22, -5.69, 41.76], [-2.52, 2.2, 41.76], [-1.31, 1.41, 40.35], [-12.22, -3.33, 40.35], [-2.52, 2.2, 38.93], [-12.22, -5.69, 38.93], [-3.73, 2.99, 37.51], [-2.52, 4.57, 37.51], [-12.22, -5.69, 36.1], [-2.52, 2.2, 36.1], [-1.3, 1.4, 34.71], [-12.11, -3.42, 34.65], [-2.39, 2.31, 33.25], [-0.23, 0.48, 33.19], [-3.72, 2.96, 31.91], [-2.42, 4.47, 31.59], [-3.01, 1.92, 30.39]], "relaxed_positions_A": [[-4.86, -1.51, 7.16], [-7.28, 1.63, 7.05], [-4.84, 1.18, 9.31], [-4.86, 4.38, 9.4], [-4.85, -1.26, 11.8], [-7.28, 1.85, 11.8], [-4.85, 1.26, 14.15], [-4.85, 4.47, 14.15], [-4.85, -1.26, 16.51], [-7.28, 1.85, 16.51], [-4.85, 1.26, 18.86], [-4.85, 4.47, 18.86], [-4.85, -1.26, 21.22], [-7.28, 1.85, 21.22], [-4.85, 1.26, 23.57], [-4.85, 4.47, 23.57], [-4.96, -1.25, 25.97], [-7.16, 1.84, 25.88], [-4.88, 1.25, 28.44], [-5.63, 4.14, 29.87], [-2.43, 4.8, 7.16], [-2.43, 1.63, 7.05], [-12.12, -5.14, 9.31], [-12.13, -1.93, 9.4], [-2.43, 5.06, 11.8], [-2.43, 1.85, 11.8], [-12.13, -5.06, 14.15], [-12.13, -1.85, 14.15], [-2.43, 5.06, 16.51], [-2.43, 1.85, 16.51], [-12.13, -5.06, 18.86], [-12.13, -1.85, 18.86], [-2.43, 5.06, 21.22], [-2.43, 1.85, 21.22], [-12.13, -5.06, 23.57], [-12.13, -1.85, 23.57], [-2.45, 5.03, 25.74], [-2.45, 1.83, 25.75], [-12.84, -4.23, 28.93], [-11.03, -1.73, 30.32], [-9.71, -1.51, 7.16], [-9.71, -4.69, 7.05], [-9.69, 1.18, 9.31], [-7.28, -1.93, 9.4], [-9.7, -1.26, 11.8], [-9.7, -4.47, 11.8], [-9.7, 1.26, 14.15], [-7.28, -1.85, 14.15], [-9.7, -1.26, 16.51], [-9.7, -4.47, 16.51], [-9.7, 1.26, 18.86], [-7.28, -1.85, 18.86], [-9.7, -1.26, 21.22], [-9.7, -4.47, 21.22], [-9.7, 1.26, 23.57], [-7.28, -1.85, 23.57], [-9.54, -1.33, 26.01], [-9.9, -4.5, 26.12], [-9.73, 1.21, 28.26], [-7.21, -1.9, 28.05], [-13.46, -0.16, 50.52], [-13.45, -0.17, 48.69], [-9.79, -4.92, 48.51], [-9.89, -2.44, 47.47], [-12.15, -1.06, 47.46], [-11.02, -1.75, 45.96], [-9.8, -0.18, 45.91], [-12.23, -0.96, 44.57], [-9.81, -2.54, 44.57], [-13.45, -0.17, 43.15], [-9.81, -4.91, 43.15], [-9.81, -2.54, 41.73], [-12.23, -0.96, 41.73], [-11.02, -1.75, 40.32], [-9.81, -0.17, 40.32], [-12.23, -0.96, 38.9], [-9.81, -2.54, 38.9], [-13.45, -0.17, 37.48], [-9.81, -4.91, 37.48], [-9.81, -2.54, 36.07], [-12.23, -0.96, 36.07], [-11.02, -1.75, 34.68], [-9.89, -0.1, 34.69], [-12.33, -1.04, 33.35], [-9.68, -2.39, 33.35], [-13.41, -0.19, 31.89], [-9.89, -4.86, 32.27], [-11.57, -5.73, 30.23], [-8.61, -3.32, 50.52], [-8.59, -3.33, 48.69], [-7.37, -1.76, 48.51], [-7.46, 0.71, 47.47], [-9.72, 2.09, 47.46], [-8.59, 1.4, 45.96], [-7.38, 2.98, 45.91], [-9.81, 2.19, 44.57], [-7.38, 0.62, 44.57], [-8.59, -3.33, 43.15], [-7.38, -1.75, 43.15], [-7.38, 0.62, 41.73], [-9.81, 2.19, 41.73], [-8.59, 1.41, 40.32], [-7.38, 2.98, 40.32], [-9.81, 2.19, 38.9], [-7.38, 0.62, 38.9], [-8.59, -3.33, 37.48], [-7.38, -1.75, 37.48], [-7.38, 0.62, 36.07], [-9.81, 2.19, 36.07], [-8.62, 1.42, 34.67], [-7.31, 2.93, 34.68], [-9.73, 2.28, 33.2], [-7.51, 0.57, 33.19], [-8.66, -3.31, 31.89], [-7.38, -1.75, 31.68], [-10.59, 2.09, 30.29], [-6.19, -0.16, 50.52], [-6.17, -0.17, 48.69], [-4.94, 1.39, 48.51], [-5.04, 3.87, 47.47], [-4.87, -1.06, 47.46], [-3.74, -1.75, 45.96], [-2.52, -0.18, 45.91], [-4.95, -0.96, 44.57], [-4.95, 3.77, 44.57], [-6.17, -0.17, 43.15], [-4.95, 1.41, 43.15], [-4.95, 3.77, 41.73], [-4.95, -0.96, 41.73], [-3.74, -1.75, 40.32], [-2.53, -0.17, 40.32], [-4.95, -0.96, 38.9], [-4.95, 3.77, 38.9], [-6.17, -0.17, 37.48], [-4.95, 1.41, 37.48], [-4.95, 3.77, 36.07], [-4.95, -0.96, 36.07], [-3.71, -1.77, 34.65], [-2.63, -0.1, 34.66], [-4.95, -1.17, 33.15], [-4.85, 3.86, 33.29], [-6.18, -0.16, 31.95], [-4.89, 1.35, 32.24], [-6.39, 0.51, 30.19], [-3.76, 3.0, 50.52], [-3.74, 2.98, 48.69], [-2.52, 4.55, 48.51], [-12.32, -5.6, 47.47], [-2.44, 2.09, 47.46], [-1.32, 1.4, 45.96], [-12.23, -3.33, 45.91], [-2.53, 2.19, 44.57], [-12.23, -5.7, 44.57], [-3.74, 2.98, 43.15], [-2.53, 4.56, 43.15], [-12.23, -5.7, 41.73], [-2.53, 2.19, 41.73], [-1.32, 1.41, 40.32], [-12.23, -3.33, 40.32], [-2.53, 2.19, 38.9], [-12.23, -5.7, 38.9], [-3.74, 2.98, 37.48], [-2.53, 4.56, 37.48], [-12.23, -5.7, 36.07], [-2.53, 2.19, 36.07], [-1.31, 1.4, 34.65], [-12.12, -3.42, 34.65], [-2.41, 2.33, 33.25], [-0.24, 0.49, 33.17], [-3.71, 2.96, 31.84], [-2.44, 4.51, 31.64], [-2.87, 1.99, 30.39]], "largest_force_eV_per_A": 0.063}, "notes_on_the_results": {"warnings": ["ScF₃'s bare levels, and so the dipole, are those of its partly filled plane, and may be far from a real surface's. So may the line-up, where the crystals hardly bond.", "The joined cell has rearranged, moving an atom of I in InI by 2.3 Å and an atom of F in ScF₃ by 2.4 Å, and another search could end elsewhere.", "Alone, the slab of ScF₃ has rearranged, moving an atom of F by 1.5 Å. Its bare levels are that slab's, and the work is measured against it."]}, "run_times": ["structure search with the learned potential PET-MAD and D3 (172 atoms): 350 s on 16 vCPUs (Intel Xeon).", "r²SCAN+rVV10 potentials and edges of a bulk crystal in our DFT code, 2 runs (4 atoms): 4 to 6 s each on 16 vCPUs (AMD EPYC).", "HSE06 band edges of a bulk crystal in our DFT code, 2 runs (4 atoms): 5 to 8 s each on 16 vCPUs (AMD EPYC).", "r²SCAN+rVV10 relaxation of a slab in our DFT code, 3 runs (60 to 172 atoms): 147 to 1,541 s each on 16 vCPUs (AMD EPYC, Intel Xeon).", "r²SCAN+rVV10 single point of a slab in our DFT code, 3 runs (60 to 172 atoms): 49 to 268 s each on 16 vCPUs (AMD EPYC, Intel Xeon)."]}